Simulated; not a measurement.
{"formula": "Mg3HgO4", "space_group": "Cmmm", "property": "phonon spectrum", "method": {"name": "harmonic phonons by finite displacements in r²SCAN", "program": "The DFT code for the forces and phonopy 4.13 for the dynamical matrices, with our own scripts for the force constants, their interpolation and the sums", "known_error": "In our tests of r²SCAN on insulators without moments, the highest optical frequency at Γ, without any longitudinal shift, was typically 1.3% from the measured one (91 crystals) and the entropy at 298 K 1.2% (62), with nine in ten within about 6 and 4%, but one soft polar mode was 30% too low. Those tests had phonopy's usual interpolation, and not this one, which hasn't been tested against measurement. It's least sure for the softest sound waves, which it can make too stiff or too soft, and so for the displacements, above all in layers, chains or molecules."}, "notes": ["The force constants are from frozen waves at 8 distinct wavevectors, on a superlattice that is at least 12 Å across.", "The LO–TO splitting is from Born charges and ε∞ found by perturbation theory with r²SCAN.", "The optical frequencies at Γ are without the shift of the longitudinal modes.", "The sums over the modes are given whether or not the crystal survives to each temperature, and leave out anharmonicity and thermal expansion.", "An instability between the calculated wavevectors could be missed, as could a weak one to a uniform strain.", "The Debye temperature is that of a Debye spectrum with the same mean frequency, and can lie far from the usual one, which rests on the sound waves.", "Wavevectors q are in the reciprocal axes of the conventional cell. After ≡ comes the shortest equivalent one.", "The values leave out spin–orbit coupling.", "The remaining notes are on the crystal's structure and ground state.", "The gap in r²SCAN is typically 20 to 30% too narrow, by our tests."], "values": {"has_imaginary_modes": false, "highest_frequency_cm-1": 639, "optical_frequencies_at_gamma_cm-1": [100, 135, 144, 187, 192, 227, 234, 239, 239, 249, 282, 305, 323, 343, 407, 430, 435, 444, 449, 515, 579], "highest_longitudinal_frequency_at_gamma_cm-1": 639, "frequencies_at_zone_boundary_cm-1": {"q = (1, 0, 0) ≡ (0, 1, 0)": [56, 84, 110, 158, 181, 182, 191, 222, 246, 252, 254, 260, 262, 311, 312, 320, 359, 421, 426, 445, 451, 496, 569, 606], "q = (1/2, 1/2, 0)": [60, 79, 104, 108, 113, 177, 192, 221, 243, 244, 265, 269, 276, 295, 296, 364, 384, 399, 401, 424, 439, 497, 595, 621], "q = (1/2, 1/2, 1/2)": [86, 99, 100, 210, 223, 235, 247, 250, 257, 266, 268, 270, 327, 366, 366, 390, 395, 417, 423, 431, 438, 498, 532, 545], "q = (1, 0, 1/2)": [87, 89, 95, 183, 202, 212, 219, 236, 260, 261, 263, 280, 281, 309, 335, 362, 390, 442, 444, 457, 470, 491, 510, 570], "q = (0, 0, 1/2)": [91, 100, 114, 172, 198, 244, 250, 256, 274, 285, 291, 319, 325, 341, 348, 354, 392, 413, 457, 458, 476, 477, 503, 557]}, "dispersion_cm-1": {"(ζ, 0, 0)": {"ζ = 0": [0, 0, 0, 100, 139, 144, 187, 192, 227, 235, 239, 249, 282, 305, 323, 337, 343, 408, 430, 444, 449, 515, 579, 619], "ζ = 1/4*": [34, 44, 77, 94, 151, 154, 188, 190, 231, 234, 249, 252, 272, 314, 333, 335, 366, 403, 404, 420, 471, 513, 585, 614], "ζ = 1/2*": [59, 76, 99, 104, 179, 184, 192, 196, 220, 247, 253, 265, 284, 286, 341, 362, 365, 379, 399, 421, 472, 507, 591, 605], "ζ = 3/4*": [57, 93, 99, 142, 176, 182, 209, 219, 233, 244, 257, 260, 261, 310, 332, 336, 346, 406, 416, 444, 457, 499, 578, 605], "ζ = 1": [56, 84, 110, 158, 181, 182, 191, 222, 246, 252, 254, 260, 262, 311, 312, 320, 359, 421, 426, 445, 451, 496, 569, 606]}, "(0, ζ, 0)": {"ζ = 0": [0, 0, 0, 100, 135, 155, 187, 192, 227, 234, 239, 239, 282, 305, 322, 343, 372, 407, 430, 435, 449, 485, 579, 639], "ζ = 1/4*": [31, 33, 56, 108, 137, 151, 191, 197, 224, 237, 241, 242, 282, 306, 326, 362, 365, 398, 429, 430, 455, 482, 580, 634], "ζ = 1/2*": [49, 61, 97, 131, 145, 160, 187, 213, 217, 240, 244, 259, 279, 309, 324, 354, 374, 403, 424, 428, 457, 479, 581, 622], "ζ = 3/4*": [54, 78, 108, 154, 161, 183, 200, 205, 221, 247, 251, 272, 286, 294, 311, 345, 357, 422, 427, 436, 454, 486, 575, 610], "ζ = 1": [56, 84, 110, 158, 181, 182, 191, 222, 246, 252, 254, 260, 262, 311, 312, 320, 359, 421, 426, 445, 451, 496, 569, 606]}, "(0, 0, ζ)": {"ζ = 0": [0, 0, 0, 116, 135, 144, 187, 192, 227, 234, 239, 249, 268, 305, 323, 343, 351, 407, 435, 444, 449, 515, 579, 612], "ζ = 1/8*": [36, 46, 71, 131, 148, 150, 190, 217, 232, 234, 246, 261, 292, 321, 343, 355, 365, 399, 422, 434, 443, 510, 572, 608], "ζ = 1/4*": [71, 80, 97, 132, 181, 214, 221, 228, 237, 249, 257, 293, 326, 338, 371, 386, 388, 398, 414, 415, 425, 497, 553, 594], "ζ = 3/8*": [88, 95, 109, 151, 209, 228, 244, 248, 248, 285, 292, 299, 334, 338, 361, 364, 403, 409, 425, 439, 460, 483, 525, 572], "ζ = 1/2": [91, 100, 114, 172, 198, 244, 250, 256, 274, 285, 291, 319, 325, 341, 348, 354, 392, 413, 457, 458, 476, 477, 503, 557]}}, "density_of_states": {"bin_width_cm-1": 40, "percent_of_modes": [0, 3, 9, 3, 5, 11, 16, 7, 8, 11, 7, 7, 5, 2, 4, 1]}, "mean_frequency_cm-1": 307, "mean_frequency_by_element_cm-1": {"Mg": 292, "Hg": 101, "O": 370}, "debye_temperature_of_the_mean_frequency_K": 589, "widest_gap_cm-1": 0, "zero_point_energy_meV_per_atom": 57.1, "vibrational_free_energy_meV_per_atom": {"50 K": 57, "100 K": 55, "200 K": 46, "298 K": 28, "600 K": -64, "1000 K": -243}, "vibrational_entropy_J_per_K_mol_atoms": {"50 K": 1.3, "100 K": 4.8, "200 K": 13.5, "298 K": 21.0, "600 K": 36.6, "1000 K": 48.9}, "isochoric_heat_capacity_J_per_K_mol_atoms": {"50 K": 2.8, "100 K": 8.3, "200 K": 16.7, "298 K": 20.4, "600 K": 23.7, "1000 K": 24.5}, "isochoric_specific_heat_at_298_K_J_per_g_K": 0.484, "mean_on_site_force_constant_N_per_m": {"Mg": 136, "Hg": 170, "O": 144}, "rms_displacement_along_one_axis_at_298_K_Å": {"Mg": 0.079, "Hg": 0.073, "O": 0.083}, "rms_displacement_along_one_axis_at_0_K_Å": {"Mg": 0.052, "Hg": 0.031, "O": 0.058}, "rms_displacement_by_axis_at_298_K_Å": {"Mg": {"a": 0.08, "b": 0.079, "c": 0.077}, "Hg": {"a": 0.07, "b": 0.07, "c": 0.079}, "O": {"a": 0.082, "b": 0.084, "c": 0.081}}}, "structure": {"cell": {"a": 6.297, "b": 8.805, "c": 3.1}, "sites": [["Mg", "2a", 0, 0, 0], ["Mg", "4f", 0.25, 0.25, 0.5], ["Hg", "2b", 0.5, 0, 0], ["O", "4h", 0.2184, 0, 0.5], ["O", "4i", 0, 0.2371, 0]], "relaxed_in": "r²SCAN", "starting_structure": "a guess, made by putting other elements into a known structure and scaling its cell"}, "ground_state": {"method": "r²SCAN", "program": "dft", "energy_above_hull_meV_per_atom": 171, "magnetic_order": "none"}, "notes_on_the_results": {"notes": ["For the interpolation, each force constant, apart from the dipoles' part, which is summed by Ewald's method, is shared among its pair's periodic images, with weights that fall as the seventh power of their distance, and the shares are then adjusted to meet Born and Huang's conditions of rotational invariance and zero stress. That leaves the modes at the superlattice's own wavevectors as they were calculated.", "The zone's boundary is listed only where a wave doubles the cell. The softest mode there has 95% of its kinetic energy on Hg, and moves the atoms mostly along c. Hg moves furthest.", "The spectrum has no gap wider than 6 cm⁻¹.", "The dispersion's lines are in the reciprocal axes of the conventional cell, and run from Γ up to the wave that doubles the primitive cell. A point with * is interpolated, which is least sure for the lowest branches, and can make a real mode imaginary, or an imaginary one real. At ζ = 0 the longitudinal modes have their shift for that direction."]}, "run_times": {"this_property": ["r²SCAN single point, 13 runs (8 atoms, 256 k-points): 9 to 20 s each on 4 vCPUs (AMD EPYC), summing to 3.2 min.", "r²SCAN single point, 42 runs: from 8 s (16 atoms, 128 k-points) to 38 s (32 atoms, 64 k-points) on 16 vCPUs, summing to 11 min.", "r²SCAN DFPT permittivity and Born charges with their ground state (8 atoms, 180 k-points, further k-points of its own for the field's response): 16 s on 16 vCPUs (AMD EPYC).", "phonopy, phonon spectrum and thermal properties from given force constants (8 atoms): 2 s on 4 vCPUs (AMD EPYC).", "phonopy, phonon spectrum and thermal properties from given force constants (8 atoms): 9 s on 1 vCPU (Intel Xeon).", "phonopy, phonon density of states from given force constants (8 atoms): 3 s on 1 vCPU (Intel Xeon).", "phonopy, phonon dispersion from given force constants (8 atoms): 1 s on 1 vCPU (Intel Xeon).", "Together these used 3.2 vCPU-hours."]}}